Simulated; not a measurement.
{"formula": "RaPb2P2", "space_group": "R-3m", "property": "band gap", "method": {"name": "HSE06, without phonons or spin–orbit coupling, but for the values that name the coupling", "program": "dft", "known_error": "In our tests on 27 semiconductors to which it gave under 1 eV, HSE06 missed the measured gap by 0.2 eV on average."}, "notes": ["The change that spin–orbit coupling makes to the gap is from HSE06 made self-consistent with it.", "The gap with the coupling is the one to compare with measurement.", "In our tests on 16 gaps under 4 eV, HSE06 with the coupling was 0.2 eV narrower than measured on average, and it can be 1 eV narrower in an ionic crystal.", "The remaining notes are on the crystal's structure and ground state.", "Nearly all the compounds of Ra from which the hull is built are copies of like elements' compounds, so a missing competing phase is likelier than usual.", "The ground state's two gaps alone don't show whether spin–orbit coupling has inverted the bands."], "caution": "Some of these results are doubtful; see the notes after them.", "values": {"band_gap_eV": 0.41, "gap_type": "direct", "valence_top_at": "Γ", "conduction_bottom_at": "Γ", "least_direct_gap_eV": 0.41, "band_gap_with_spin_orbit_eV": 0.2, "least_direct_gap_with_spin_orbit_eV": 0.2}, "structure": {"cell": {"a": 4.289, "c": 29.086}, "sites": [["Ra", "3a", 0, 0, 0], ["Pb", "6c", 0, 0, 0.2131], ["P", "6c", 0, 0, 0.4075]], "relaxed_in": "r²SCAN+rVV10", "starting_structure": "a guess, made by putting other elements into another crystal's structure, with its cell estimated from like compounds, by learned potentials and a fit to DFT's volumes"}, "ground_state": {"method": "r²SCAN+rVV10", "program": "dft", "energy_above_hull_meV_per_atom": 0, "band_gap_eV": 0.24, "band_gap_with_spin_orbit_eV": 0.06, "magnetic_order": "none"}, "notes_on_the_results": {"notes": ["In so narrow a gap the coupling may have inverted the bands, which this calculation doesn't check."]}, "run_times": {"this_property": ["HSE06 single point with band energies, 2 runs (5 atoms, 100 k-points): 17 s (bands at 3 k-points) and 18 s (bands at 2 k-points) on 16 vCPUs.", "HSE06+SOC single point (5 atoms, 100 k-points): 29 min on 16 vCPUs (AMD EPYC).", "HSE06+SOC single point with band energies, 2 runs (5 atoms, 100 k-points, bands at 3 k-points): 29 to 30 min each on 32 vCPUs (Intel Xeon).", "Together these used 40 vCPU-hours."]}}